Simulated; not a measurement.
{"material": "Fm-3m Yb(100) on R-3m RbLaO₂(10-14)", "family": "metals on semiconductors and insulators", "design": {"substrate": "RbLaO2", "film": "Yb", "fit": 1}, "method": "One abrupt interface between two stoichiometric slabs in vacuum, at 0 K, with the film strained to the substrate. Each crystal was relaxed beforehand in r²SCAN+rVV10 in VASP. The learned potential PET-MAD ranked its faces and endings, and with D3 chose the arrangement, and but for a ferromagnet set the film's thinning and inner displacements and each slab's far face, which DFT holds as they are. r²SCAN+rVV10 in our DFT code (PAW, 480 eV, dipole correction) relaxed up to 6 Å on each side of the interface, and the same atoms of each slab alone, for up to three pairs of endings. The values are those of the pair with the highest work of separation less what its two cuts cost in the potential. Band edges are those of the unstrained bulk crystals in HSE06, plus any spin–orbit shift from r²SCAN in VASP, lined up by the atoms' potentials in each slab's middle, and followed to the interface along any field there.", "check_against_measurements": {"summary": "The barriers were compared with published measurements on 249 pairs, whatever face was measured and with a pair's two barriers related by its measured gap, and were 0.45 eV off for electrons and 0.53 for holes (root mean square), with the largest misses on wide gaps. Their differences between two substrates under one metal beat predicting none, though for electrons only narrowly without the gaps of over 5 eV, but those between two metals on one substrate didn't: they were 0.44 eV off against 0.38, though 70% of those measured at 0.2 eV or more had the right sign. The works were compared with those of 62 pairs, mostly from liquid drops on ceramics or glass and then raised by 28% (the median by which the solid metals' calculated surface energies exceed their liquids' measured surface tensions), and were 0.76 J/m² too high on average, most of all on nitrides, SiC and diamond, and their differences were worse than predicting none (1.04 against 0.54 J/m²). The dipole is unchecked. Where two metals' barriers were calculated to differ by 0.65 eV or more, the measured difference was typically a third of that, so a ranking of metals is the calculation's, and may not hold in real contacts. The 25 electron barriers that were calculated at 0.6 eV or less, with 1.5 eV or more for holes, were 0.5 eV too low on average. About a fifth of the library was added after this comparison: most of its magnets, ordered alloys and semimetals, every crystal of over 24 atoms, and those with Pr, Nd or a noble gas. Eleven electron barriers with those metals, seven of them Cr's, were then 0.77 eV off, or 0.43 without Cr on BN, which was 2.2 eV too low. Three more were stopped unfinished.", "properties": {"electron barrier": {"bar": "missed, with an error in a change of substrate of 0.63 eV, against a bar of 0.40 and 1.31 for predicting no change", "least_change_taken_as_resolved": "0.65 eV"}, "hole barrier": {"bar": "missed, with an error in a change of substrate of 0.80 eV, against a bar of 0.40 and 1.71 for predicting no change", "least_change_taken_as_resolved": "0.8 eV"}}, "failed": {"a barrier's change between two metals on one substrate": "an error of 0.44 eV, against a bar of 0.40 and 0.38 for predicting no change", "work of separation": "an error in a change of 1.04 J/m², against a bar of 0.45 and 0.54 for predicting no change"}}, "warnings": ["Nothing tests whether the two crystals would react, or whether this interface could be grown. Other faces, endings or oxygen contents can give very different values."], "caution": "Some of these results are doubtful; see the notes after them.", "substrate": {"formula": "RbLaO2", "space_group": "R-3m", "lattice_lengths_A": [3.722, 3.722, 19.47], "face": "(10-14)", "cells_in_the_ending": 1, "outer_planes_before_relaxing": "RbLaO, O at 0.5 Å, RbLaO at 2.8 Å", "hse06_gap_eV": 4.75, "spin_orbit_coupling_included": true, "bare_ionisation_energy_eV": 4.5, "bare_electron_affinity_eV": -0.25}, "film": {"formula": "Yb", "space_group": "Fm-3m", "lattice_lengths_A": [5.35, 5.35, 5.35], "face": "(100)", "cells_in_the_ending": 1, "outer_planes_before_relaxing": "Yb, Yb at 2.7 Å", "bare_work_function_eV": 2.72}, "fit": "2 cells of Yb(100) on 1 of RbLaO₂(10-14), with [011] along [1-210], in 29.0 Å² and 38 atoms; the film is strained by +2.9% and −1.6% in the plane and −1.2% along its normal", "values": {"electron_barrier_eV": 0.05, "hole_barrier_eV": 4.7, "work_of_separation_J_per_m2": 1.1, "shortest_distance_across_A": 2.26, "interface_dipole_eV": 2.92}, "standard_errors": {"electron_barrier_eV": 0.11, "hole_barrier_eV": 0.11}, "definitions": {"electron_barrier_eV": "The substrate's conduction edge less the Fermi level.", "hole_barrier_eV": "The Fermi level less the substrate's valence edge.", "work_of_separation_J_per_m2": "The energy to part the interface into two relaxed slabs, with the film still strained.", "shortest_distance_across_A": "The shortest distance between an atom of the substrate and one of the film.", "interface_dipole_eV": "How far joining raises the film's levels against the substrate's, from where a common vacuum level puts them.", "standard_errors": "Rough allowances for tied endings, a field in a slab or charge in r²SCAN's bands. They aren't statistical, and leave out the method's own error."}, "search": ["the learned potential PET-MAD, with D3's dispersion, relaxed 32 placings, and has a work of separation of 0.86 J/m² for this one", "RbLaO₂ ends, before relaxing and in one cell of its face, in RbLaO, O at 0.5 Å, RbLaO at 2.8 Å", "the potential has no spin, and was given Ca in place of Yb"], "other_endings": [], "bonding": "shortest distance across 2.26 Å (Yb–O, the film's atom first); contacts within 1.17 times their covalent radii and 0.7 Å of both atoms' shortest: Yb–O 6.9 per nm² at 2.26–2.44 Å", "structure": {"cell_A": [[3.722, 0.0, 0.0], [0.0, 7.784, 0.0], [0.0, 0.0, 43.2]], "symbols": "O Rb La O O Rb La O O Rb La O O Rb La O O Rb La O O Rb La O O Rb La O Yb Yb Yb Yb Yb Yb Yb Yb Yb Yb", "substrate_atoms": 28, "positions_from_the_learned_potential_A": [[1.86, 7.28, 6.85], [0.0, 4.9, 6.65], [3.72, 0.94, 6.96], [1.86, 2.61, 7.15], [0.0, 1.22, 9.29], [1.86, 6.66, 9.58], [1.86, 2.84, 9.51], [0.0, 4.4, 9.79], [1.86, 2.97, 12.01], [3.72, 0.66, 12.24], [3.72, 4.56, 12.24], [1.86, 6.14, 12.48], [3.72, 4.75, 14.69], [1.86, 2.44, 14.93], [1.86, 6.34, 14.93], [0.0, 0.14, 15.17], [1.86, 6.53, 17.38], [3.72, 4.22, 17.62], [3.72, 0.33, 17.62], [1.86, 1.92, 17.86], [0.01, 0.56, 20.11], [1.88, 6.02, 20.24], [1.86, 2.12, 20.27], [0.01, 3.7, 20.54], [1.87, 2.37, 22.96], [3.71, 0.04, 22.88], [3.72, 4.02, 22.93], [1.86, 5.54, 23.19], [1.88, 5.89, 36.55], [0.01, 3.94, 33.76], [1.88, 5.89, 30.92], [0.02, 3.93, 28.08], [1.86, 5.86, 25.45], [1.88, 1.99, 36.55], [0.01, 0.05, 33.76], [1.88, 2.0, 30.92], [0.0, 0.07, 28.09], [1.87, 2.04, 25.32]], "relaxed_positions_A": [[1.86, 7.28, 6.85], [0.0, 4.9, 6.65], [3.72, 0.94, 6.96], [1.86, 2.61, 7.15], [0.0, 1.22, 9.29], [1.86, 6.66, 9.58], [1.86, 2.84, 9.51], [0.0, 4.4, 9.79], [1.86, 2.97, 12.01], [3.72, 0.66, 12.24], [3.72, 4.56, 12.24], [1.86, 6.14, 12.48], [3.72, 4.75, 14.69], [1.86, 2.44, 14.93], [1.86, 6.34, 14.93], [0.0, 0.14, 15.17], [1.86, 6.53, 17.38], [3.72, 4.22, 17.62], [3.72, 0.33, 17.62], [1.86, 1.92, 17.86], [0.0, 0.54, 20.07], [1.87, 6.01, 20.28], [1.86, 2.1, 20.31], [0.0, 3.68, 20.56], [1.86, 2.32, 22.9], [3.72, 0.0, 22.91], [3.72, 3.98, 22.96], [1.86, 5.49, 23.22], [1.87, 5.86, 35.85], [0.0, 3.92, 33.05], [1.87, 5.87, 30.22], [0.0, 3.89, 27.77], [1.86, 5.84, 25.46], [1.87, 1.97, 35.85], [0.0, 0.02, 33.05], [1.87, 1.97, 30.22], [0.0, 0.06, 27.78], [1.86, 2.01, 25.32]], "largest_force_eV_per_A": 0.03}, "notes_on_the_results": {"known_limit": "Against measurements of liquid metals on crystals with a gap, this method's works of separation did worse than predicting no change. They are those of ideal, clean faces, and can be many times the measured ones, above all on diamond, SiC and nitrides. Our DFT code often warns that a k-mesh, which is shifted off Γ, lacks the crystal's symmetry. For 107 bulk crystals with that warning, the HSE06 gaps were within 0.1 eV of VASP's. Its effect on the slabs is untested. ", "warnings": ["The slab of RbLaO₂ carries a field, by which its levels are put 0.75 eV lower at the interface than in its middle. The values are less sure for that."]}, "run_times": ["structure search with the learned potential PET-MAD and D3 (38 atoms): 137 s on 16 vCPUs (AMD EPYC).", "r²SCAN+rVV10 potentials and edges of a bulk crystal in our DFT code (4 atoms): 8 s on 16 vCPUs (AMD EPYC).", "HSE06 band edges of a bulk crystal in our DFT code (4 atoms): 8 s on 16 vCPUs (AMD EPYC).", "r²SCAN+rVV10 relaxation of a slab in our DFT code, 2 runs (10 to 38 atoms): 86 to 806 s each on 16 vCPUs (AMD EPYC, Intel Xeon).", "r²SCAN+rVV10 single point of a slab in our DFT code, 2 runs (10 to 38 atoms): 42 to 739 s each on 16 vCPUs (AMD EPYC, Intel Xeon).", "r²SCAN+rVV10 relaxation of a slab in our DFT code (28 atoms): 44 s on 16 vCPUs (AMD EPYC).", "r²SCAN+rVV10 single point of a slab in our DFT code (28 atoms): 32 s on 16 vCPUs (AMD EPYC)."]}